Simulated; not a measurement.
{"title": "A metal's adatom takes a ligand from the terrace and desorbs (the metal and its face: Pd on Pd(111); the element that it takes: Cl; the atoms of that element that it already has: 1; its other ligands, which are O atoms: 0; the atoms of that element on the cell's terrace: 6)", "sort": "a metal's adatom takes a ligand from the terrace and desorbs", "series": [{"series": "A metal's adatom takes a ligand from the terrace and desorbs (the element that it takes: Cl; the atoms of that element that it already has: 1; its other ligands, which are O atoms: 0; the atoms of that element on the cell's terrace: 6)", "what_changes": "the metal and its face", "here": "Pd on Pd(111)"}, {"series": "A metal's adatom takes a ligand from the terrace and desorbs (the metal and its face: Pd on Pd(111); the element that it takes: Cl; the atoms of that element that it already has: 1; its other ligands, which are O atoms: 0)", "what_changes": "the atoms of that element on the cell's terrace", "here": 6}], "method": "The structures were to be converged with r²SCAN+rVV10 on a slab, in the DFT code, after any search for them with a learned potential.", "no_result": "The step wasn't searched, since in a learned potential none of 192 starts relaxed to such a site. DFT didn't test that.", "run_times": ["search for an adatom's site with the learned potential PET-MAD and D3(BJ), 2 runs (72 atoms): 814 to 826 s each on 16 vCPUs (AMD EPYC)."]}